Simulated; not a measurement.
{"formula": "FrVTe2", "space_group": "C2/c", "property": "magnetic ground state among collinear orders", "method": {"name": "r²SCAN+rVV10", "program": "dft", "known_error": "On insulators without a U in our tests, it told rightly whether a magnet has a net moment or is an antiferromagnet in 124 of 135, missed measured ordered moments by 0.4 μB on average, and gave an order to 9 of 22 that really have none."}, "notes": ["The moments are spins alone, and a site's is that within a sphere whose radius is about 0.4 of its atom's shortest bond.", "The values with spin–orbit coupling rest on a further run, with no atom moved and the spins started along c. All the others leave it out.", "Nearly all the compounds of Fr from which the hull is built are copies of like elements' compounds, so a missing competing phase is likelier than usual."], "caution": "Some of these results are doubtful; see the notes after them.", "structure": {"cell": {"a": 8.114, "b": 13.666, "c": 6.408, "beta": 113.88}, "sites": [["Fr", "4e", 0, 0.1413, 0.25], ["V", "4e", 0, 0.4955, 0.25], ["Te", "8f", 0.1905, 0.3887, 0.0937]], "relaxed_in": "r²SCAN+rVV10", "starting_structure": "a guess, made by putting other elements into another crystal's structure, with its cell estimated from like compounds, by learned potentials and a fit to DFT's volumes"}, "values": {"magnetic_order": "ferromagnetic", "kind_of_order_is_decided_in_this_method": false, "net_moment_μB_per_formula_unit": 2.0, "magnetisation_T": 0.14, "site_moments_μB": {"V": 1.98, "Te": -0.1}, "with_spin_orbit": {"sizes_of_spin_moments_μB": {"V": 1.98}, "net_spin_moment_μB_per_formula_unit": 2.01}, "without_it_on_the_same_k_points": {"sizes_of_spin_moments_μB": {"V": 1.98}, "net_spin_moment_μB_per_formula_unit": 2.0}, "list_of_orders": [{"order": "parallel spins", "energy_meV_per_magnetic_atom": 0}, {"order": "spins opposed in none of the V–V pairs at 3.21 Å, none at 7.42 Å and all at 7.83 Å", "energy_meV_per_magnetic_atom": 0.8}, {"order": "spins opposed in none of the V–V pairs at 3.21 Å, all at 7.42 Å and half at 7.83 Å", "energy_meV_per_magnetic_atom": 3.6}, {"order": "spins opposed in half of the V–V pairs at 3.21 Å, half at 7.42 Å and none at 7.83 Å", "energy_meV_per_magnetic_atom": 61}, {"order": "spins opposed in all of the V–V pairs at 3.21 Å, none at 7.42 Å and half at 7.83 Å (1.5 μB on V)", "energy_meV_per_magnetic_atom": 91}]}, "ground_state": {"method": "r²SCAN+rVV10", "program": "dft", "energy_above_hull_meV_per_atom": 47}, "notes_on_the_results": {"notes": ["By their coarse meshes of k-points, the list's energies can be several meV off.", "The magnetic order is undecided, since the lowest states are too close to rank with confidence. One of them has opposed spins and no net moment, and the values are for another.", "This is the lowest state found from 11 collinear starts. The list's distances and energies, per V, are from rougher runs with fewer k-points, on the structure relaxed from parallel spins. With the full k-points, and relaxed only where that promised a gain, the best other state lies 0.8 meV per V higher. The gap depends on the order: in r²SCAN+rVV10 and on the same k-points, another state, with opposed spins and no net moment, has a gap of 0.26 eV. The list leaves out further states, from +63 up.", "Calculated moments can open a gap as narrow as this crystal's in one that is really a metal, as r²SCAN's do in TaSe₂, though a real gap may also be wider."]}}